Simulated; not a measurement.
{"series": "Pairs of Hf on a site of La with a defect on a site of O in hexagonal La2O3, at the charge -1", "what_changes": "the partner", "about": "These values are gathered from the members' own records, and the series may have further members that aren't given here. A pair of members is compared in the methods that have both. The methods disagree on it if two put it in opposite orders, each by more than any stated margin, and it's otherwise too close to tell if one is within that margin. Signs are counted likewise. A percentage is null where the mean size is within the margin. Agreement between methods doesn't show that they're right.", "quantities": [{"quantity": "the relaxation volume with the Fermi level tied to the valence band's edge, in Å³", "methods_and_checks": ["Plane-wave PAW DFT, from supercells' stresses, with each method on its own lattice. Against measurements, and as a share of their mean size, HSE06 missed the volumes of 12 dopants in Si, Ge, GaAs and diamond by 20% on average, the pressure shifts of 16 levels in Si, Ge, GaAs and InP by 19%, and the traceless dipoles of 6 defects in Si and diamond by 26%, with every clear sign right. Most of those levels' shifts are largely the band's own. No other host was checked, and so no oxide or nitride."], "members": [{"member": "F on a site of O", "HSE06": 3.1}, {"member": "N on a site of O", "DD-r²SCAN": -2.4}]}]}